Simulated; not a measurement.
{"formula": "Zn3B7O13F", "space_group": "R3c", "property": "lattice thermal conductivity", "of": {"temperature_K": 300}, "method": {"name": "the phonons' Boltzmann equation with three-phonon, four-phonon and isotope scattering, and wave-like tunnelling between branches, on forces from r²SCAN", "program": "The DFT code, phono3py 4.13 and FourPhonon 1.3, with our own scripts for the force constants", "known_error": "In our test of r²SCAN near 300 K on 44 crystals that are bonded in three dimensions, it lay typically 13% above single crystals' measured values and 50% above polycrystals', and one in ten was off by a factor of 2."}, "notes": ["The crystal is taken as perfectly ordered, and any mixing of its elements on one kind of site, as in a solid solution, would usually lower the conductivity, and greatly if their masses differ widely.", "The conductivity is a mean over directions, for the perfect lattice as it is at 0 K, whether or not that survives to this temperature.", "The force constants were fitted to the forces in 48 randomly displaced supercells, with Born charges found by perturbation theory with r²SCAN.", "The strongest bonds set the cubic forces' share, which says little of a loosely held atom.", "The carriers' medians are weighted by the heat that each mode carries, and that of the free path needn't be the product of the other two. These medians follow whichever modes still carry the heat, so more scattering can raise them.", "Branches are counted from the lowest at each wavevector.", "The phonons' mesh has 225 wavevectors, and a listed mode's share of the heat is that of all its equivalent wavevectors together. The modes nearest Γ also stand for the longer waves that the mesh misses, so their shares, and those of the lowest frequencies, depend on the mesh.", "Tunnelling between branches is in the conductivity, and is left out of the shares of the heat and of the medians.", "Wavevectors q are in the reciprocal axes of the conventional cell.", "The remaining notes are on the crystal's structure and ground state.", "The gap in r²SCAN is typically 20 to 30% too narrow, by our tests."], "structure": {"cell": {"a": 8.462, "c": 21.126}, "sites": [["Zn", "18b", 0.0554, 0.5275, 0], ["B", "6a", 0, 0, 0.111], ["B", "18b", 0.0055, 0.5025, 0.2575], ["B", "18b", 0.1026, 0.2053, 0.9791], ["O", "6a", 0, 0, 0.4965], ["O", "18b", 0.0232, 0.2223, 0.9203], ["O", "18b", 0.0246, 0.4364, 0.6956], ["O", "18b", 0.0661, 0.3733, 0.1376], ["O", "18b", 0.1625, 0.0024, 0.6129], ["F", "6a", 0, 0, 0.3033]], "relaxed_in": "r²SCAN", "starting_structure": "a guess, made by putting other elements into another crystal's structure, and relaxing or resizing it with learned potentials"}, "values": {"conductivity_W_per_m_K": 5.4, "conductivity_by_axis_W_per_m_K": {"a": 5.0, "b": 5.0, "c": 6.1}, "isotopically_pure_conductivity_W_per_m_K": 5.5, "conductivity_in_100_nm_grains_W_per_m_K": 3.4, "conductivity_by_axis_within_one_100_nm_grain_W_per_m_K": {"a": 3.4, "b": 3.4, "c": 3.6}, "frequency_below_which_heat_is_carried_in_100_nm_grains_cm-1": {"50%": 84, "90%": 484}, "percent_of_heat_by_the_lowest_three_branches_in_100_nm_grains": 63, "lattice_thermal_diffusivity_mm2_per_s": 2.2, "isochoric_heat_capacity_MJ_per_m3_K": 2.47, "heat_carriers": {"median_free_path_nm": 58, "median_speed_km_per_s": 4.4, "median_lifetime_ps": 12, "percent_of_heat_capacity_that_carries_half_the_heat": 0.31}, "frequency_below_which_heat_is_carried_cm-1": {"50%": 70, "90%": 327}, "percent_of_heat_by_frequency_cm-1": {"0 to 100": 78, "100 to 200": 6, "200 to 300": 4, "300 to 400": 4, "400 to 500": 3, "500 to 600": 2, "over 600": 3}, "percent_of_heat_by_branch": {"1": 34, "2": 24, "3": 19, "4": 0, "5": 1, "6": 1, "7 to 144": 20}, "modes_that_carry_the_most_heat": [{"branch": 1, "at": "q = (1/5, 0, 0)", "equivalent_wavevectors": 6, "frequency_cm-1": 44, "speed_km_per_s": 4.6, "lifetime_ps": 39, "percent_of_heat": 9.2}, {"branch": 3, "at": "q = (1/5, 0, 0)", "equivalent_wavevectors": 6, "frequency_cm-1": 78, "speed_km_per_s": 7.6, "lifetime_ps": 9.2, "percent_of_heat": 5.9}, {"branch": 3, "at": "q = (0, 0, 1/3)", "equivalent_wavevectors": 2, "frequency_cm-1": 42, "speed_km_per_s": 7.7, "lifetime_ps": 48, "percent_of_heat": 5.5}, {"branch": 1, "at": "q = (1/5, 0, 1/3)", "equivalent_wavevectors": 6, "frequency_cm-1": 51, "speed_km_per_s": 4.4, "lifetime_ps": 29, "percent_of_heat": 5.0}, {"branch": 2, "at": "q = (0, 0, 1/3)", "equivalent_wavevectors": 2, "frequency_cm-1": 26, "speed_km_per_s": 4.8, "lifetime_ps": 96, "percent_of_heat": 4.3}, {"branch": 1, "at": "q = (0, 0, 1/3)", "equivalent_wavevectors": 2, "frequency_cm-1": 26, "speed_km_per_s": 4.8, "lifetime_ps": 96, "percent_of_heat": 4.3}, {"branch": 2, "at": "q = (0, 1/5, 1/3)", "equivalent_wavevectors": 6, "frequency_cm-1": 49, "speed_km_per_s": 4.4, "lifetime_ps": 22, "percent_of_heat": 3.9}, {"branch": 2, "at": "q = (1/5, 0, 0)", "equivalent_wavevectors": 6, "frequency_cm-1": 46, "speed_km_per_s": 4.8, "lifetime_ps": 15, "percent_of_heat": 3.9}], "heat_capacity_weighted_anharmonic_linewidth_percent_of_frequency": 1.6, "cubic_forces_at_classical_thermal_displacements_percent_of_harmonic": 11, "four_phonon_percent_of_heat_carrying_phonons_scattering": 12, "tunnelling_percent_of_conductivity": 13}, "ground_state": {"method": "r²SCAN", "program": "dft", "energy_above_hull_meV_per_atom": 0, "magnetic_order": "none"}, "notes_on_the_results": {"notes": ["The conductivity would be 13% higher without four-phonon scattering, and unchanged in the relaxation-time approximation.", "Our own correction for the longest sound waves, which phono3py's mesh samples poorly, gives 15% of the conductivity.", "The grains' walls are taken to scatter every phonon. The conductivity in grains includes 0.69 W/(m K) of tunnelling, which was calculated again with the walls' scattering added to the modes' widths. The values by axis within one grain include tunnelling.", "Tunnelling isn't calculated again for the mean values without four-phonon scattering and with one isotope of each element, but is held at 0.70 W/(m K).", "By the fitted force constants, the lowest optical mode at Γ is 100 cm⁻¹, with 93% of its kinetic energy on Zn; and the lowest mode of the waves that double the cell, at q = (0, 0, 3/2), is 87 cm⁻¹, moving the atoms mostly perpendicular to c, with 70% of its kinetic energy on Zn and 20% on O. A mode can be low because its atoms are heavy, so these shares needn't show which atom is held most loosely.", "A separate calculation of its harmonic spectrum, by frozen waves, found no imaginary mode at its own wavevectors."]}, "run_times": {"this_property": ["Drawing of randomly displaced supercells: 5 s on 4 vCPUs (AMD EPYC).", "r²SCAN single point, 52 runs: from 6 s (144 atoms, 2 k-points) to 51 s (240 atoms, 4 k-points) on 16 vCPUs, summing to 17 min.", "r²SCAN DFPT permittivity and Born charges with their ground state (48 atoms, 3×3×3 k-mesh, further k-points of its own for the field's response): 20 s on 16 vCPUs (Intel Xeon).", "phono3py and FourPhonon, phonon Boltzmann transport with three-phonon scattering and randomly sampled four-phonon processes, after a fit of force constants to given forces (48 atoms, 225 three-phonon q-points): 12 min on 16 vCPUs (AMD EPYC).", "Together these used 7.8 vCPU-hours."]}}